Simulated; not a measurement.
{"formula": "Ba2SnP2", "space_group": "P2_1/c", "property": "Bader charges", "method": {"name": "r²SCAN+rVV10, with Bader's analysis of the density", "program": "our DFT code", "known_error": "In our tests on over 100 crystals, our DFT code's and VASP's mean charges of an element differed by 0.01 e in the median, and by about 0.3 e at most, in perchlorates, where our DFT code's match a calculation with all the electrons."}, "notes": ["Sites are numbered by element in the order of the structure's list, and are given only where an element's atoms differ by 0.05 e or more.", "A Bader charge is not an oxidation state: in a salt it's usually smaller, and in an alloy it also counts how the atoms share the space.", "Our own script averages the atoms' charges, and gives any maximum of the density on a bond between two like atoms of a non-metal or metalloid to those atoms.", "The values leave out spin–orbit coupling."], "caution": "The crystal's structure or ground state is in some doubt; see the notes after the results.", "structure": {"cell": {"a": 8.768, "b": 9.68, "c": 7.669, "beta": 104.73}, "sites": [["Ba", "4e", 0.0135, 0.1362, 0.2614], ["Ba", "4e", 0.4527, 0.6596, 0.0835], ["Sn", "4e", 0.3448, 0.051, 0.9869], ["P", "4e", 0.2184, 0.6136, 0.6569], ["P", "4e", 0.2434, 0.1098, 0.6611]], "relaxed_in": "r²SCAN+rVV10", "starting_structure": "a guess, made by putting other elements into another crystal's structure, and relaxing or resizing it with learned potentials"}, "values": {"mean_charges_e": {"Ba": 1.33, "Sn": 0.2, "P": -1.42}, "charges_of_unlike_sites_e": {"Ba1": 1.37, "Ba2": 1.28}, "mean_basin_volumes_Å3": {"Ba": 28.3, "Sn": 27.7, "P": 36.5}}, "ground_state": {"method": "r²SCAN+rVV10", "program": "our DFT code", "energy_above_hull_meV_per_atom": 26, "magnetic_order": "none"}, "notes_on_the_results": {"notes": ["The remaining notes are on the crystal's structure and ground state.", "At its size, the gap in r²SCAN+rVV10 is typically 20 to 40% too narrow, by our tests, and can be under half the real one."]}, "run_times": {"this_property": ["Our DFT code, r²SCAN+rVV10 single point with Bader charges (20 atoms, 72 k-points): 18 s on 16 vCPUs (AMD EPYC)."]}}